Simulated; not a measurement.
{"property": "nucleation of a metal on a surface: a small cluster, flat against heaped", "metal": "Pd", "atoms": 2, "substrate": "Ir(111)", "series": ["Pd clusters on Ir(111), by the number of atoms", "Clusters of 2 atoms on Ir(111), by the metal", "Clusters of 2 Pd atoms, by the substrate"], "slab": "The slab was cut from the bulk crystal, and its lowest 32 atoms are held. Its cell has 64 atoms.", "method": "Plane-wave PAW DFT, with a dipole correction, a 3×3 k-mesh and 0.15 eV of Gaussian smearing, from which the energies are extrapolated to none. r²SCAN+rVV10 (cutoff 570 eV) chose the structures. RPBE (420 eV) and PBEsol (420 eV) relaxed those again wherever they give a value, with no wider search. Each of these has its own lattice constant. In the DFT code each final energy had a search for lower electronic states with collinear spins, which doesn't try every magnetic order. There is no spin–orbit, zero-point or thermal term, and no vibrations were calculated. The free atom is in each method's lowest state, which needn't be the real atom's.", "search": "The learned potentials PET-MAD-S v1.6.0 and PET-OMat-S v1.0.0 (with D3) relaxed 200 random, grown and altered starts, and any that split or came within 4.3 Å of its periodic image was dropped. r²SCAN+rVV10 at 450 eV on a 2×2 k-mesh shifted off Γ began to relax 6 of their low structures, and went on with 3, of which 1 had the full settings. A potential also chose some of the relaxations' steps, but every structure here ends on DFT's own forces (at most 0.06 eV/Å, or 0.08 in the other relaxed methods).", "definitions": "A cluster is heaped if an atom sits on top of others, or stands over 1.2 Å above one and clearly further from the slab, so an upright one counts. Any other is called flat, and can be tilted, puckered or even three-dimensional. Either may be a saddle. One under which a bond of the slab has parted counts apart, as reacted. Reactions, alloying and defects weren't searched for. But for their difference, the energies are of the lower of flat and heaped, and a positive binding is a gain.", "known_errors": "This method missed our own marks against measurements. In r²SCAN+rVV10, dimers' binding on metals had a median error of 47% (0.09 eV; always guessing the measured median gives 34%), too strong in 6 of 14, with the right sign in 10 of 11 changes over 0.1 eV. Lone atoms' binding, nearly all on metals, had a median error of 26% (0.53 eV; always guessing the measured median gives 15%), too strong in 21 of 26, with the right sign in 48 of 62 changes over 0.1 eV. Whether the flat cluster of six is the lower gave the observed wetting in 50 of 59 pairs, and wrongly said 'wets' in 9 and 'does not wet' in 0, while guessing that metals alone are wetted gets 50. No nitride, silica or passivated face was among these. A search of twice the effort from another seed, on 25 random pairs of this sort, ended over 0.1 eV lower for 8 of 129 structures and as much higher for 1 (by at most 1.2 eV, or 11% of that one's binding against free atoms). It found 6 forms that the first hadn't, and missed 3. With a denser mesh (and a metal one layer thicker) or a wider sheet, the binding per atom of 12 clusters of four against free atoms moved by at most 0.09 eV (2%). Heaped less flat moved by at most 0.11 eV (10% of its mean size), but for one case whose new search missed the lowest heap, by 2.0 eV.", "doubts": ["Bulk Pd is magnetic in r²SCAN+rVV10 and RPBE, which the real metal isn't."], "energies_eV": {"binding per atom, against lone adatoms": {"r²SCAN+rVV10": 0.09, "RPBE": 0.05, "PBEsol": 0.1}, "binding of the last atom, against a lone adatom": {"r²SCAN+rVV10": 0.18, "RPBE": 0.1, "PBEsol": 0.21}, "energy per atom over the bulk metal": {"r²SCAN+rVV10": 0.34, "RPBE": 0.11, "PBEsol": 0.37}, "binding per atom, against free atoms": {"r²SCAN+rVV10": 4.1, "RPBE": 2.99, "PBEsol": 4.07}}, "agreement_on_the_sign": {"binding per atom, against lone adatoms": "all 3 methods agree"}, "forms_not_found": {"heaped": "The potentials' search gave no heaped structure, so DFT tried none."}, "structures_in_r²SCAN+rVV10": {"surface_cell_ang": [[10.84, 0.0], [5.42, 9.39]], "flat": {"shape": "a line", "raised_atoms": 0, "distances_between_neighbours_ang": [2.77], "each_atom's_nearest_in_the_slab_ang": ["Ir 2.58, Ir 2.63, Ir 2.64", "Ir 2.58, Ir 2.63, Ir 2.64"], "heights_over_the_clean_slab's_highest_atom_but_H_ang": [2.1, 2.1], "largest_move_of_a_slab_atom_but_H_ang": 0.05, "bader_charge_e": 0.05, "atoms'_Hirshfeld_moments_muB": [0.0, 0.0], "moment_of_the_cell_muB": 0.0, "work_function_eV": 4.79, "binding_within_the_cluster_lifted_off_and_frozen_eV": 1.26, "binding_of_that_frozen_cluster_to_the_slab_eV": 6.95, "distance_to_its_periodic_image_ang": 8.1, "atoms_from_its_middle_ang": ["Pd -1.38 0.00 0.00", "Pd 1.38 0.00 0.00"], "nearest_slab_atoms_ang": ["Ir -1.37 1.52 -2.08", "Ir 1.36 1.52 -2.08", "Ir -2.73 -0.87 -2.09", "Ir 2.73 -0.87 -2.09", "Ir 0.00 -0.88 -2.07"]}}, "lone_adatom": {"binding_against_the_free_atom_eV": {"r²SCAN+rVV10": 4.01, "RPBE": 2.94, "PBEsol": 3.97}, "in_r²SCAN+rVV10": {"each_atom's_nearest_in_the_slab_ang": ["Ir 2.60, Ir 2.60, Ir 2.60"], "heights_over_the_clean_slab's_highest_atom_but_H_ang": [2.07], "largest_move_of_a_slab_atom_but_H_ang": 0.03, "bader_charge_e": 0.06, "atoms'_Hirshfeld_moments_muB": [0.0], "moment_of_the_cell_muB": 0.0, "work_function_eV": 5.04}}, "free_atom's_unpaired_electrons": {"r²SCAN+rVV10": 0.0, "RPBE": 0.0, "PBEsol": 0.0}, "bulk_metal_cohesive_energy_eV": {"r²SCAN+rVV10": 4.44, "RPBE": 3.09, "PBEsol": 4.44}, "clean_slab_in_r²SCAN+rVV10": {"work_function_eV": 5.57}, "run_times": ["search for a cluster's structures on the learned potential PET-MAD-S v1.6.0, 2 runs (65 to 66 atoms): 75 to 296 s each on 8 vCPUs (AMD EPYC, Intel Xeon).", "search for a cluster's structures on the learned potential PET-OMat-S v1.0.0, 2 runs (65 to 66 atoms): 60 to 105 s each on 8 vCPUs (AMD EPYC, Intel Xeon).", "r²SCAN+rVV10 points of a first look at a cluster (first steps chosen on PET-MAD-S v1.6.0, corrected to them), in the DFT code, 5 runs (65 to 66 atoms): 17 to 18 s each on one H100.", "r²SCAN+rVV10 points of a first look at a cluster (first steps chosen on PET-OMat-S v1.0.0, corrected to them), in the DFT code, 3 runs (66 atoms): 15 to 16 s each on one H100.", "r²SCAN+rVV10 points that relax a cluster, with the search for lower states (first steps chosen on PET-MAD-S v1.6.0, corrected to them), in the DFT code, 3 runs (65 to 66 atoms): 49 to 55 s each on one H100.", "RPBE points that relax a cluster, with the search for lower states (first steps chosen on PET-MAD-S v1.6.0, corrected to them), in the DFT code, 2 runs (65 to 66 atoms): 27 to 28 s each on one H100.", "PBEsol points that relax a cluster, with the search for lower states (first steps chosen on PET-MAD-S v1.6.0, corrected to them), in the DFT code, 2 runs (65 to 66 atoms): 26 to 35 s each on one H100.", "r²SCAN+rVV10 single points of a cluster lifted off its slab, with the search for lower states, in the DFT code (2 atoms): 10 s on one H100.", "r²SCAN+rVV10 relaxation of a bulk metal in the DFT code, 2 runs (1 atoms): 12 s each on 8 vCPUs (AMD EPYC).", "r²SCAN+rVV10 relaxation of a clean slab (64 atoms): 576 s on 16 vCPUs (AMD EPYC).", "test of whether clusters break a slab's bonds, on the learned potential PET-MAD-S v1.6.0 (68 atoms): 108 s on 4 vCPUs (AMD EPYC).", "test of whether clusters break a slab's bonds, on the learned potential PET-OMat-S v1.0.0 (68 atoms): 62 s on 4 vCPUs (AMD EPYC).", "RPBE relaxation of a bulk metal in the DFT code, 2 runs (1 atoms): 9 to 12 s each on 8 vCPUs (AMD EPYC).", "RPBE relaxation of a clean slab, 2 runs (64 atoms): 17 to 222 s each on 16 vCPUs (AMD EPYC).", "PBEsol relaxation of a bulk metal in the DFT code, 2 runs (1 atoms): 7 to 8 s each on 8 vCPUs (AMD EPYC).", "PBEsol relaxation of a clean slab, 2 runs (64 atoms): 17 to 204 s each on 16 vCPUs (AMD EPYC).", "r²SCAN+rVV10 single point of a clean slab, with the search for lower states, in the DFT code (64 atoms): 574 s on 16 vCPUs (AMD EPYC).", "r²SCAN+rVV10 states of a free atom in the DFT code (1 atoms): 141 s on 8 vCPUs (AMD EPYC).", "RPBE single point of a clean slab, with the search for lower states, in the DFT code (64 atoms): 209 s on 16 vCPUs (AMD EPYC).", "RPBE states of a free atom in the DFT code (1 atoms): 18 s on 8 vCPUs (AMD EPYC).", "PBEsol single point of a clean slab, with the search for lower states, in the DFT code (64 atoms): 223 s on 16 vCPUs (AMD EPYC).", "PBEsol states of a free atom in the DFT code (1 atoms): 14 s on 8 vCPUs (AMD EPYC)."]}